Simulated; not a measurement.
{"series": "Adsorption of oxidants on Si₀.₅Ge₀.₅(100)-(2×1), with one H on each dimer atom", "what_changes": "the oxidant", "about": "These values are gathered from the members' own records, and the series may have further members that aren't given here. A pair of members is compared in the methods that have both. The methods disagree on it if two put it in opposite orders, each by more than any stated margin, and it's otherwise too close to tell if one is within that margin. Signs are counted likewise. A percentage is null where the mean size is within the margin. Agreement between methods doesn't show that they're right.", "quantities": [{"quantity": "adsorption energy, in eV", "methods_and_checks": ["Plane-wave PAW DFT, with one adsorbate in a periodic slab's cell. A learned potential proposed the poses, r²SCAN+rVV10 relaxed the best, and the other functionals took its lowest structure, which they relaxed again on metals and left as it was elsewhere, so another form may be lower in them. Each value is for the lowest structure found in which the adsorbate stays whole, counted from the clean slab and the free adsorbate, and is negative for binding. A member that reacted in every start, or in effect in its lowest structure, is missing. Reactions weren't searched for and no barrier was calculated, so a member with no remark on a lower product may be only metastable too. Members can also differ in their cell, as each one's coverage shows, and unlike surfaces in their slab's thickness and in how fully they're ended."], "members": [{"member": "H2O", "note": "0.8 per nm²; no bond to the surface; its class is unchecked against measurements", "r²SCAN+rVV10": -0.26, "rev-vdW-DF2": -0.22, "RPBE-D3": -0.2, "HSE06-D3": -0.24, "ωB97M-V": -0.27}, {"member": "H2O2", "note": "0.8 per nm²; no bond to the surface; the search also met a lower product of a reaction, at -5.35 eV in r²SCAN+rVV10; its class is unchecked against measurements", "r²SCAN+rVV10": -0.31, "rev-vdW-DF2": -0.27, "RPBE-D3": -0.22, "HSE06-D3": -0.27, "ωB97M-V": -0.31}, {"member": "O3", "note": "0.8 per nm²; O bonded to the surface's Si at 1.70 Å, with 1 Ge–Si bond of the slab opened, in effect an addition, in which a Ge–Si bond has opened and an H of the slab has moved to another atom; the search also met a lower product of a reaction, at -7.62 eV in r²SCAN+rVV10; its class is unchecked against measurements", "r²SCAN+rVV10": -3.12, "rev-vdW-DF2": -2.77, "RPBE-D3": -2.45, "HSE06-D3": -3.12, "ωB97M-V": -3.55}, {"member": "N2O", "note": "0.8 per nm²; no bond to the surface; the search also met a lower product of a reaction, at -4.11 eV in r²SCAN+rVV10; its class is unchecked against measurements", "r²SCAN+rVV10": -0.19, "rev-vdW-DF2": -0.16, "RPBE-D3": -0.16, "HSE06-D3": -0.2, "ωB97M-V": -0.22}, {"member": "CO2", "note": "0.8 per nm²; no bond to the surface; its class is unchecked against measurements", "r²SCAN+rVV10": -0.19, "rev-vdW-DF2": -0.15, "RPBE-D3": -0.16, "HSE06-D3": -0.2, "ωB97M-V": -0.21}], "agreement": {"margin": 0.05, "all methods": {"on_each_member's_sign": {"agree": 5, "disagree": 0}, "on_each_pair's_order": {"agree": 6, "disagree": 0, "too_close_to_tell": 4}}, "rev-vdW-DF2 against r²SCAN+rVV10": {"on_each_member's_sign": {"agree": 5, "disagree": 0}, "on_each_pair's_order": {"agree": 8, "disagree": 0, "too_close_to_tell": 2}, "mean_difference": 0.1, "mean_absolute_difference_as_percent_of_the_mean_size": 12.3, "mean_absolute_difference_in_changes_between_members_as_percent_of_their_mean_size": 10.7}, "RPBE-D3 against r²SCAN+rVV10": {"on_each_member's_sign": {"agree": 5, "disagree": 0}, "on_each_pair's_order": {"agree": 6, "disagree": 0, "too_close_to_tell": 4}, "mean_difference": 0.176, "mean_absolute_difference_as_percent_of_the_mean_size": 21.6, "mean_absolute_difference_in_changes_between_members_as_percent_of_their_mean_size": 22.4}, "HSE06-D3 against r²SCAN+rVV10": {"on_each_member's_sign": {"agree": 5, "disagree": 0}, "on_each_pair's_order": {"agree": 6, "disagree": 0, "too_close_to_tell": 4}, "mean_difference": 0.008, "mean_absolute_difference_as_percent_of_the_mean_size": 2.0, "mean_absolute_difference_in_changes_between_members_as_percent_of_their_mean_size": 2.2}, "ωB97M-V against r²SCAN+rVV10": {"on_each_member's_sign": {"agree": 5, "disagree": 0}, "on_each_pair's_order": {"agree": 7, "disagree": 0, "too_close_to_tell": 3}, "mean_difference": -0.098, "mean_absolute_difference_as_percent_of_the_mean_size": 12.0, "mean_absolute_difference_in_changes_between_members_as_percent_of_their_mean_size": 14.7}}}]}